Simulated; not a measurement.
{"film": "amorphous In–Ga–Zn oxide (In:Ga:Zn = 1:3:2)", "defect": "an added H₂ molecule", "series": "H₂ molecules in amorphous In–Ga–Zn oxide (In:Ga:Zn = 1:3:2), from site to site", "method": "Plane-wave PAW DFT in our DFT code, at the one k-point (¼, ¼, ¼) and at the film's own fixed lattice. r²SCAN found the structures, with the middle of a smooth cutoff at 330 eV in the searches and then at 540 eV. HSE06, DD-PBE0 and HISS are single points at those structures, at 510 eV. DD-PBE0 has 1/ε∞ = 0.294 of exact exchange, by the film's calculated ε∞, and HISS is a double range-separated hybrid. An even number of electrons was relaxed without spin, and then tested for a lower magnetic state in r²SCAN, but in the hybrids only at saddles with a narrow gap. \"HSE06, relaxed\" is no single point, but has each structure converged again in HSE06. At each charge DFT relaxed starting structures about the site, and for a full shell that stayed there a learned potential proposed more. The lowest form at the site was taken, which needn't be the lowest in the cell. Where hops were searched, it then settled, step by step, into any lower minimum that it reaches with its electrons kept, either over less than 0.2 eV or, if that minimum is no hop away, by a way no higher than its lowest hop. Values are for the settled form unless they say otherwise. Only intact H₂ was searched, and a split pair may lie lower. Its turning is treated as a harmonic vibration, which is crude in a wide void. A hop moves an O or H by over 1.5 Å to another site, or changes what an H is bonded to. It keeps any trapped electrons at every minimum and saddle on its way, and in r²SCAN has a barrier back of at least 0.15 eV. Its barrier is r²SCAN's highest saddle over the start, with no zero-point energy or correction for images. Where it has several, those within 0.1 eV of that one were tested too, and some lower ones, as where its prefactor is large. Its rate adds the waiting time over any of them that lengthens the wait by a quarter or more in some method. An untested one may still be the slowest. A rate is along that one way, and counts no time in any minimum but the start. A hop's end may fall further. A single hop may be undone, so these aren't the activation energies of diffusion. Climbing-image nudged elastic bands (NEBs) ran towards the likeliest neighbouring minima. A saddle was sought at each hump, and any that converged was relaxed down both sides, until saddles, or NEBs with no hump, joined the two ends, or a few rounds had run. The lowest hops found are given, with each sort of end in turn. Rates are from harmonic transition-state theory with quantum modes and no thermal expansion, times Skodje and Truhlar's tunnelling factor for a parabolic barrier. A prefactor is one saddle's rate divided by exp(−barrier/kT), so it includes the zero-point energy, which the barrier leaves out. Every method's rate has r²SCAN's prefactor, in which any other mode within 15 cm⁻¹ of zero counts as 15. The modes are the whole cell's, at the lower cutoff. Structures and charges are r²SCAN's. In, Ga and Zn count as bonded to O within 2.65, 2.35 and 2.5 Å, and to H within 2.45, 2.2 and 2.25. A bond to O is broken or made if it passes that by 0.15 Å on both sides. Coordinates are in Å from the O, the vacant site, the H or the middle of two H.", "film's_making": "The film is modelled by 8 cubic, periodic and stoichiometric cells of 168 atoms, with no surface and no hydrogen of their own. A learned potential cooled each from a melt, at 10 K/ps from 1,900 to 700 K, at no pressure. r²SCAN relaxed the cells to zero pressure, though a cube keeps a shear stress of about 1 GPa, and aged them: it put a vacancy (neutral, and +2) or a proton at each O, or a hydride beside each metal atom, relaxed, undid that and relaxed again, and kept any form that was over 0.04 eV lower with no O–O or metal–metal bond. A wider search can still find lower ones. A sputtered or ALD film isn't made so, and its structure may differ.", "known_errors": "At 34 sites r²SCAN's search was repeated with twice the effort and another seed. Of their 50 lowest barriers, 37 stayed within 0.05 eV. The rest moved by a median of 24%, and three several-fold, mostly as the defect began in another form. At the full cutoff and with opposite finite differences, 12 hops' r²SCAN prefactors moved by 0.08 of a decade (root mean square; 20%), but the harmonic approximation itself wasn't tested. Converged again in cells eight times as large, in r²SCAN at the lower cutoff, 61 barriers moved by 0.10 eV (root mean square; 12% of their mean), and most where the defect rearranges the film widely. Nine more had saddles whose filled level lay over r²SCAN's conduction edge or within 0.3 eV of it, and at least four of those ionised. Even with their electrons kept at the defect, the nine fell by 25% on average (17% in HSE06 at those structures), and two by over 75%. At the same structures, 31 r²SCAN barriers differed in VASP by 0.05 eV (root mean square; 6%). Against the RPA at the same structures, 36 barriers of defects with H were on average 12% lower in r²SCAN, and 7 to 8% in HSE06 and DD-PBE0, while HISS's scattered by 12%. For 24 of bare vacancies, the root mean square difference was 5% in HSE06 and DD-PBE0, 10% in r²SCAN and 14% in HISS.", "lab_check": "We found no measured barrier or rate that is known to be this defect's, so these values are unchecked. Models of films' anneals and transistors' drift that were built on like calculations have missed their tests against measurements.", "cell": {"atoms": "In12 Ga36 Zn24 O96", "side_Å": 12.78, "film's_density_g/cm³": 5.48}, "site": "cell 3, site 118, an O that was chosen beside its cell's widest void", "charges": [{"charge": "0", "start": {"hydrogen_is": "H₂", "hydrogen": [{"nearest_O_Å": 2.516, "other_H_Å": 0.749, "Bader_charge_e": 0.02}, {"nearest_O_Å": 2.294, "other_H_Å": 0.749, "Bader_charge_e": -0.03}]}, "search": "33 relaxations at neighbouring places, 22 NEBs and 23 saddles", "hops": [{"hop": "from H₂ to one H on metal and a hydroxyl", "saddles_on_the_way": 1, "H_moves_Å": [0.9, 3.02], "film's_change": {"furthest_move": "Zn by 0.59 Å", "move_over_0.5_Å": "1 Zn and 1 Ga", "bonds_broken": "1 Zn–O", "bonds_made": "1 Ga–O"}, "saddle": {"its_unstable_mode_moves_most": "H", "hydrogen": [{"nearest_O_Å": 2.22, "its_metals": "Ga at 1.77 Å (4 O)", "other_H_Å": 0.957, "Bader_charge_e": -0.39}, {"nearest_O_Å": 1.285, "next_O_Å": 2.33, "between_those_O_Å": 2.78, "nearest_O's_metals": "Ga at 1.89 Å (5 O), Ga at 1.98 Å (5 O), Zn at 2.27 Å (5 O)", "other_H_Å": 0.957, "Bader_charge_e": 0.38}], "atoms_within_3.5_Å_of_the_moving_H_xyz": "H 0.00 0.00 0.00; H -0.22 0.92 -0.14; O 0.37 -1.11 0.53; Ga -1.57 0.79 -1.29; Ga 1.27 -0.06 1.81; O -2.28 -0.51 -0.09; Zn -1.62 -1.02 1.60; Ga 1.30 -2.39 -0.65; O -0.18 1.21 -2.54; O -0.72 0.44 2.69; O 2.04 1.97 -1.02; O 2.92 -0.15 0.81; O 2.14 -1.15 -1.82; Ga 2.92 0.31 -0.98; O 1.89 1.65 2.28", "imaginary_wavenumber_cm⁻¹": 744}, "end": {"hydrogen_is": "one H on metal and a hydroxyl", "hydrogen": [{"nearest_O_Å": 2.584, "its_metals": "Ga at 1.64 Å (4 O)", "other_H_Å": 2.405, "Bader_charge_e": -0.47}, {"nearest_O_Å": 0.993, "next_O_Å": 1.64, "between_those_O_Å": 2.61, "nearest_O's_metals": "Ga at 1.93 Å (5 O), Ga at 1.96 Å (5 O)", "other_H_Å": 2.405, "Bader_charge_e": 0.62}]}, "end_over_the_start_eV": {"r²SCAN": 0.3, "HSE06": 0.31, "DD-PBE0": 0.34, "HISS": 0.45, "HSE06, relaxed": 0.32}, "barrier_eV": {"r²SCAN": 0.78, "HSE06": 0.83, "DD-PBE0": 0.87, "HISS": 0.98, "HSE06, relaxed": 0.84}, "barrier's_range_across_methods": {"eV": 0.2, "percent_of_their_mean": 23}, "zero-point_change_eV": -0.02, "rates": {"100 °C": {"prefactor_THz": 4.8, "log10_of_the_rate_per_second": {"r²SCAN": 2.1, "HSE06": 1.5, "DD-PBE0": 1.0, "HISS": -0.6, "HSE06, relaxed": 1.3}, "range_in_decades": 2.7, "H's_rate_over_D's": 2.0}, "250 °C": {"prefactor_THz": 2.8, "log10_of_the_rate_per_second": {"r²SCAN": 4.9, "HSE06": 4.4, "DD-PBE0": 4.1, "HISS": 3.0, "HSE06, relaxed": 4.4}, "range_in_decades": 1.9, "H's_rate_over_D's": 1.9}, "400 °C": {"prefactor_THz": 2.0, "log10_of_the_rate_per_second": {"r²SCAN": 6.4, "HSE06": 6.1, "DD-PBE0": 5.8, "HISS": 4.9, "HSE06, relaxed": 6.0}, "range_in_decades": 1.5, "H's_rate_over_D's": 1.9}}}, {"hop": "from H₂ to one H on metal and a hydroxyl", "saddles_on_the_way": 1, "H_moves_Å": [1.22, 0.58], "film's_change": {"furthest_move": "Ga by 0.46 Å", "bonds_broken": "1 Zn–O", "bonds_made": "1 Ga–O"}, "saddle": {"its_unstable_mode_moves_most": "H", "hydrogen": [{"nearest_O_Å": 1.253, "next_O_Å": 2.65, "between_those_O_Å": 3.08, "nearest_O's_metals": "Ga at 1.88 Å (4 O), Zn at 2.08 Å (4 O), Zn at 2.48 Å (4 O)", "other_H_Å": 1.013, "Bader_charge_e": 0.4}, {"nearest_O_Å": 2.259, "its_metals": "Ga at 1.90 Å (4 O)", "other_H_Å": 1.013, "Bader_charge_e": -0.43}], "atoms_within_3.5_Å_of_the_moving_H_xyz": "H 0.00 0.00 0.00; H 0.17 0.27 -0.96; O -0.17 -0.50 1.13; Zn -0.69 -2.28 0.20; Ga -1.84 0.16 1.69; Ga 2.14 -1.29 0.38; Ga -0.87 -0.31 -2.45; O -1.55 -1.66 -1.36; O 1.14 -2.38 -0.68; O 2.57 0.43 0.98; O -2.45 1.66 0.93; O -1.96 1.17 -2.22; In 1.70 2.09 1.92; O -2.90 -1.30 1.35", "imaginary_wavenumber_cm⁻¹": 943}, "end": {"hydrogen_is": "one H on metal and a hydroxyl", "hydrogen": [{"nearest_O_Å": 0.994, "next_O_Å": 2.67, "between_those_O_Å": 2.89, "nearest_O's_metals": "Ga at 1.89 Å (4 O), Zn at 2.13 Å (4 O)", "other_H_Å": 1.556, "Bader_charge_e": 0.57}, {"nearest_O_Å": 2.516, "its_metals": "Ga at 1.66 Å (4 O)", "other_H_Å": 1.556, "Bader_charge_e": -0.49}]}, "end_over_the_start_eV": {"r²SCAN": 0.56, "HSE06": 0.56, "DD-PBE0": 0.58, "HISS": 0.65, "HSE06, relaxed": 0.57}, "barrier_eV": {"r²SCAN": 0.83, "HSE06": 0.89, "DD-PBE0": 0.92, "HISS": 1.03, "HSE06, relaxed": 0.89}, "barrier's_range_across_methods": {"eV": 0.2, "percent_of_their_mean": 22}, "zero-point_change_eV": -0.05, "rates": {"100 °C": {"prefactor_THz": 65.0, "log10_of_the_rate_per_second": {"r²SCAN": 2.6, "HSE06": 1.9, "DD-PBE0": 1.4, "HISS": -0.1, "HSE06, relaxed": 1.7}, "range_in_decades": 2.7, "H's_rate_over_D's": 3.3}, "250 °C": {"prefactor_THz": 24.0, "log10_of_the_rate_per_second": {"r²SCAN": 5.4, "HSE06": 4.9, "DD-PBE0": 4.5, "HISS": 3.5, "HSE06, relaxed": 4.8}, "range_in_decades": 1.9, "H's_rate_over_D's": 2.6}, "400 °C": {"prefactor_THz": 14.0, "log10_of_the_rate_per_second": {"r²SCAN": 6.9, "HSE06": 6.5, "DD-PBE0": 6.2, "HISS": 5.4, "HSE06, relaxed": 6.5}, "range_in_decades": 1.5, "H's_rate_over_D's": 2.3}}}, {"hop": "H₂ moves to another place", "saddles_on_the_way": 2, "H_moves_Å": [4.16, 3.82], "film's_change": {"furthest_move": "Zn by 0.59 Å", "move_over_0.5_Å": "1 Zn and 1 O", "bonds_broken": "1 Zn–O", "bonds_made": "1 Ga–O"}, "saddle": {"its_unstable_mode_moves_most": "H", "hydrogen": [{"nearest_O_Å": 1.977, "its_metals": "Ga at 2.15 Å (4 O)", "other_H_Å": 0.752, "Bader_charge_e": 0.0}, {"nearest_O_Å": 1.961, "its_metals": "Ga at 2.19 Å (4 O)", "other_H_Å": 0.752, "Bader_charge_e": -0.02}], "atoms_within_3.5_Å_of_the_moving_H_xyz": "H 0.00 0.00 0.00; H -0.30 -0.25 0.64; O -0.50 1.34 -1.37; Ga -1.95 0.87 -0.24; O 1.89 -1.14 -0.48; O 0.09 -1.29 2.26; Ga 1.25 -2.09 1.03; O 1.70 2.02 0.24; Ga 2.66 0.41 0.25; O -2.48 -0.36 1.07; Ga 0.73 2.73 -1.20; O 2.48 -0.19 1.99; Ga -0.66 0.66 -3.09; Ga 0.91 0.09 3.17; O -0.53 -1.12 -3.07; O -3.01 -0.10 -1.44; Zn -1.46 -2.36 -2.01; Zn -1.85 -0.90 2.80", "imaginary_wavenumber_cm⁻¹": 308}, "end": {"hydrogen_is": "H₂", "hydrogen": [{"nearest_O_Å": 2.261, "its_metals": "Zn at 2.15 Å (4 O)", "other_H_Å": 0.754, "Bader_charge_e": 0.01}, {"nearest_O_Å": 2.272, "its_metals": "Zn at 2.24 Å (4 O)", "other_H_Å": 0.754, "Bader_charge_e": -0.01}]}, "end_over_the_start_eV": {"r²SCAN": 0.21, "HSE06": 0.18, "DD-PBE0": 0.17, "HISS": 0.15, "HSE06, relaxed": 0.18}, "barrier_eV": {"r²SCAN": 0.84, "HSE06": 0.79, "DD-PBE0": 0.77, "HISS": 0.77, "HSE06, relaxed": 0.79}, "barrier's_range_across_methods": {"eV": 0.07, "percent_of_their_mean": 9}, "zero-point_change_eV": 0.07, "rates": {"100 °C": {"prefactor_THz": 0.77, "log10_of_the_rate_per_second": {"r²SCAN": 0.6, "HSE06": 1.3, "DD-PBE0": 1.4, "HISS": 1.5, "HSE06, relaxed": 1.2}, "range_in_decades": 0.9, "H's_rate_over_D's": 1.0}, "250 °C": {"prefactor_THz": 1.1, "log10_of_the_rate_per_second": {"r²SCAN": 4.0, "HSE06": 4.5, "DD-PBE0": 4.6, "HISS": 4.6, "HSE06, relaxed": 4.4}, "range_in_decades": 0.7, "H's_rate_over_D's": 1.2}, "400 °C": {"prefactor_THz": 1.3, "log10_of_the_rate_per_second": {"r²SCAN": 5.8, "HSE06": 6.2, "DD-PBE0": 6.3, "HISS": 6.4, "HSE06, relaxed": 6.2}, "range_in_decades": 0.5, "H's_rate_over_D's": 1.3}}}]}], "note_on_the_runs": "A run of rough relaxations has up to four, with the time of all and the steps of the longest.", "run_times": ["rough r²SCAN relaxations of a search, in our DFT code, 9 runs (170 atoms): 82 to 568 s each on 8 vCPUs (AMD EPYC).", "rough r²SCAN bands, with their saddles and descents, in our DFT code, 22 runs (170 atoms): 194 to 1,842 s each on 8 vCPUs (AMD EPYC, Intel Xeon).", "r²SCAN saddle search and single point, in our DFT code, 3 runs (170 atoms): 229 to 245 s each on 8 vCPUs (AMD EPYC).", "single points in HSE06, DD-PBE0, HISS, with the search for lower states, in our DFT code, 6 runs (170 atoms): 38 to 52 s each on one H200.", "HSE06 saddle search and single point, in our DFT code, 3 runs (170 atoms): 26 to 33 s each on one H200.", "r²SCAN relaxation and single point, in our DFT code, 3 runs (170 atoms): 148 to 190 s each on 8 vCPUs (AMD EPYC).", "HSE06 relaxation and single point, in our DFT code, 3 runs (170 atoms): 22 to 29 s each on one H200.", "the whole cell's rough r²SCAN force constants, by finite differences, in our DFT code, 4 runs (170 atoms): 171 to 192 s each on one H200."]}